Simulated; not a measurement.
{"subject": "Diffusion of C along the coincidence interface of Cu(111) with N-terminated WC-type TaN(0001)", "series": ["Solutes and the host's own atoms diffusing along the coincidence interface of Cu(111) with N-terminated WC-type TaN(0001), in which the moving element changes", "Diffusion of C along interfaces of Cu (fcc), in which the liner or cap changes"], "method": "Plane-wave PAW r²SCAN, at a cutoff of 510 eV, with no spin–orbit coupling, zero-point energy, tunnelling or entropy. The periodic cell has 147 sites and one defect, 8.8 Å from its images. Its size is fixed, as are the atoms at its second interface, 14.0 Å away through the Cu and 9.9 Å on the other side. The perfect crystal's cell has 108 sites, and meshes that are about as dense. A learned potential proposed the defect's forms and the hops between them, some of several atoms at once, from 4.5 Å into the Cu, where heights are negative, to 1.0 Å beyond the interface. The guest wasn't tried on the sites of the TaN or inside that, where it may lie lower. An optimiser of ours then relaxed on r²SCAN's forces the forms that might be lowest, and the forms and saddles of the lowest routes, aiming at 0.03 eV/Å, on 6 k-points and with a Gaussian smearing of 0.25 eV. Those runs had no spin. Hops in which atoms pass from site to site in a ring round the cell were left out. Each relaxed hop was traced from end to end, in steps that move no atom by more than about 1 Å, so a short one may have no points but its ends and its top. No frequencies were calculated. Each energy is a single point on 35 k-points, with a search for lower electronic states, extrapolated from a smearing of 0.15 eV. There the program solves a few k-points and interpolates to the rest, and the search's trials take a coarser mesh. The other methods are such single points on r²SCAN's deciding structures, on 35 k-points, scaled to their own volume of Cu: PBEsol (480 eV, lengths × 0.9964) and RPBE (480 eV, lengths × 1.0269). Lengths, charges and moments are r²SCAN's. A route is a chain of hops that carries C on without end, at least partly along the named direction, and its migration barrier is its highest point over that defect's lowest form. Each activation energy counts from the lowest state in its own cell, so where the interface binds the mover it can have a higher one than the crystal and still carry more. An activation energy adds the cost of forming that defect from the lowest state of C in the same cell, with the host's atoms taken from or given to the perfect crystal. C was made to travel only as an interstitial.", "known_errors": "In random cases without a gap, a second search, twice as hard and on another potential, changed the easiest direction's value by 0.03 eV on average (2% of the mean value), and by over 0.1 eV in 4 of 32, and the other direction's by 0.02 eV on average (1% of the mean value), and by over 0.1 eV in 3 of 32. In tests, mostly of metals' grain boundaries, a new search in a cell of about twice the area changed the easiest direction's value by 0.15 eV on average (8% of the mean value), and by over 0.1 eV in 7 of 12, and the other direction's by 0.13 eV on average (6% of the mean value), and by over 0.1 eV in 3 of 11. One ordered boundary or interface at 0 K isn't a real one, which is more disordered and has many routes.", "lab_check": "This sort missed its lab check, of activation energies along wires' interfaces. Differences between liners or caps were off by 0.39 eV, or 128% of their measured size. Real liners and caps are often amorphous, and ours are crystals.", "clean_interface": {"method": "r²SCAN", "surface_cells_of_wire_and_partner": [4, 3], "angle_between_their_shortest_lattice_vectors_deg": 30.0, "wire_strain_percent": 0, "partner_principal_strains_percent": [-0.6, -0.6], "wire_thickness_A": 14.0, "partner_thickness_A": 9.9, "wire_atoms_in_a_full_layer": 12, "wire_atoms_added_at_the_interface": 0, "wires_outer_layers": [{"atoms": 12, "spacing_from_the_partners_first_layer_A": 1.65}], "pairs_across_the_interface": {"Cu-N": {"shortest_A": 1.88, "within_2.44_A": {"pairs_per_nm2": 31.6, "mean_A": 2.1}}, "Cu-Ta": {"shortest_A": 2.92, "within_3.62_A": {"pairs_per_nm2": 40.6, "mean_A": 3.34}}}, "work_of_parting_one_layer_within_the_wire_J_m2": 3.32, "found_by": "learned potentials' searches over translations and the number of the wire's atoms, with the lowest forms relaxed in r²SCAN. The orientation and termination were chosen, and the interface was kept sharp."}, "in_the_perfect_crystal": [{"defect": "C on a site", "searched": {"PET-MAD": {"starts": 5, "forms": 1}, "r²SCAN": {"forms": 1}}, "forms": [{"form": "A", "C": {"neighbours_A": {"Cu": [1.89, 1.89, 1.89, 1.89, 2.04]}, "next_atom_beyond_those_A": 2.96, "Voronoi_volume_A3": 9.7, "from_the_nearest_Cu_site_A": 1.55, "Bader_charge_e": -0.89}, "over_the_lowest_form_eV": {"r²SCAN": 0.0}}], "lowest_form_over_the_lowest_state_of_C_here_eV": {"r²SCAN": 1.0, "PBEsol": 1.09, "RPBE": 0.93}}, {"defect": "C as an interstitial", "searched": {"PET-MAD": {"starts": 19, "forms": 1, "paths": 3}, "r²SCAN": {"forms": 1, "paths": 1}}, "forms": [{"form": "A", "C": {"neighbours_A": {"Cu": [1.9, 1.91, 1.91, 1.91, 1.91, 1.91]}, "next_atom_beyond_those_A": 3.13, "Voronoi_volume_A3": 6.9, "Bader_charge_e": -1.01}, "over_the_lowest_form_eV": {"r²SCAN": 0.0}}], "lowest_form_over_the_lowest_state_of_C_here_eV": {"r²SCAN": 0.0, "PBEsol": 0.0, "RPBE": 0.0}, "main_hops": [{"hop": 1, "between_forms": ["A", "A"], "atoms_that_move_A": [["C", 2.53]], "C_at_the_top": {"neighbours_A": {"Cu": [1.78, 1.78, 2.07, 2.07, 2.08, 2.08]}, "next_atom_beyond_those_A": 2.88, "Voronoi_volume_A3": 7.6, "Bader_charge_e": -0.94}, "top_over_its_two_ends_eV": {"r²SCAN": [1.16, 1.16]}, "top_over_the_lowest_form_eV": {"r²SCAN": 1.16}}], "lowest_route_in_any_direction": {"hops_in_a_repeat": 1, "repeat_A": 2.53, "highest_hop": 1, "migration_barrier_eV": {"r²SCAN": 1.16, "PBEsol": 1.2, "RPBE": 1.06}}}], "at_the_interface": [{"defect": "C on a site", "searched": {"PET-MAD": {"starts": 20, "forms": 4}, "r²SCAN": {"forms": 1}}, "forms": [{"form": "A", "C": {"height_A": -0.47, "neighbours_A": {"N": [1.29]}, "next_atom_beyond_those_A": 2.1, "Voronoi_volume_A3": 9.3, "from_the_nearest_Cu_site_A": 0.63, "Bader_charge_e": 0.24}, "over_the_lowest_form_eV": {"r²SCAN": 0.0}}], "lowest_form_over_the_lowest_state_of_C_here_eV": {"r²SCAN": 0.0, "PBEsol": 0.0, "RPBE": 0.0}}, {"defect": "C as an interstitial", "searched": {"PET-MAD": {"starts": 85, "forms": 10, "paths": 75}, "r²SCAN": {"forms": 3, "paths": 2, "further_tops_looked_at": 6}}, "forms": [{"form": "A", "C": {"height_A": -1.86, "neighbours_A": {"Cu": [1.91, 1.91, 1.91, 1.93, 1.93, 1.93]}, "next_atom_beyond_those_A": 2.74, "Voronoi_volume_A3": 7.1, "Bader_charge_e": -1.01}, "over_the_lowest_form_eV": {"r²SCAN": 0.0}}, {"form": "B", "C": {"height_A": -3.94, "neighbours_A": {"Cu": [1.89, 1.9, 1.9, 1.91, 1.91, 1.91]}, "next_atom_beyond_those_A": 3.08, "Voronoi_volume_A3": 6.9, "Bader_charge_e": -1.01}, "over_the_lowest_form_eV": {"r²SCAN": 0.12}}, {"form": "C", "C": {"height_A": -3.87, "neighbours_A": {"Cu": [1.9, 1.9, 1.9, 1.91, 1.91, 1.92]}, "next_atom_beyond_those_A": 2.9, "Voronoi_volume_A3": 6.9, "Bader_charge_e": -0.99}, "over_the_lowest_form_eV": {"r²SCAN": 0.17}}], "lowest_form_over_the_lowest_state_of_C_here_eV": {"r²SCAN": 0.28, "PBEsol": 0.25, "RPBE": 0.23}, "main_hops": [{"hop": 1, "between_forms": ["B", "B"], "atoms_that_move_A": [["C", 2.46]], "C_at_the_top": {"height_A": -3.93, "neighbours_A": {"Cu": [1.8, 1.8, 2.02, 2.03, 2.08, 2.11]}, "next_atom_beyond_those_A": 2.81, "Voronoi_volume_A3": 7.6, "Bader_charge_e": -0.96}, "top_over_its_two_ends_eV": {"r²SCAN": [0.83, 0.83]}, "top_over_the_lowest_form_eV": {"r²SCAN": 0.95}}, {"hop": 2, "between_forms": ["B", "C"], "atoms_that_move_A": [["C", 2.51]], "C_at_the_top": {"height_A": -3.9, "neighbours_A": {"Cu": [1.8, 1.8, 2.02, 2.04, 2.1, 2.1]}, "next_atom_beyond_those_A": 2.81, "Voronoi_volume_A3": 7.6, "Bader_charge_e": -0.94}, "top_over_its_two_ends_eV": {"r²SCAN": [0.99, 0.94]}, "top_over_the_lowest_form_eV": {"r²SCAN": 1.11}}], "lowest_route_along_[-101]": {"hops_in_a_repeat": 3, "repeat_A": {"[-101]": 2.53, "[1-21]": 4.38}, "highest_hop": 2, "migration_barrier_eV": {"r²SCAN": 1.11, "PBEsol": 1.11, "RPBE": 0.93}}, "lowest_route_along_[1-21]": {"hops_in_a_repeat": 3, "repeat_A": {"[-101]": 2.53, "[1-21]": 4.38}, "highest_hop": 2, "migration_barrier_eV": {"r²SCAN": 1.11, "PBEsol": 1.11, "RPBE": 0.93}}}], "result": {"in the perfect crystal": {"carried_in_r²SCAN_by": "C as an interstitial", "activation_energy_eV": {"r²SCAN": 1.16, "PBEsol": 1.2, "RPBE": 1.06}}, "along [-101]": {"carried_in_r²SCAN_by": "C as an interstitial", "activation_energy_eV": {"r²SCAN": 1.39, "PBEsol": 1.36, "RPBE": 1.16}}, "along [1-21]": {"carried_in_r²SCAN_by": "C as an interstitial", "activation_energy_eV": {"r²SCAN": 1.39, "PBEsol": 1.36, "RPBE": 1.16}}, "segregation_energy_eV_negative_if_bound": {"r²SCAN": -0.33, "PBEsol": -0.29, "RPBE": -0.31}, "easiest_top_over_the_lowest_state_in_the_perfect_crystal_eV": {"r²SCAN": 1.06, "PBEsol": 1.07, "RPBE": 0.85}, "easiest_direction_less_the_perfect_crystal_eV": {"r²SCAN": 0.23, "PBEsol": 0.16, "RPBE": 0.1}, "agreement": "The methods agree on the sign. In r²SCAN, PBEsol and RPBE the activation energy is higher along the interface. They span 0.13 eV, or 57% of the largest.", "with_the_segregation_energy_counted": {"about": "That difference plus the segregation energy is the change in the activation energy of the flux of C, while it's dilute and in equilibrium with the perfect crystal. A strongly bound one soon fills its sites, and then gains less.", "easiest_direction_less_the_perfect_crystal_eV": {"r²SCAN": -0.1, "PBEsol": -0.13, "RPBE": -0.21}, "agreement": "The methods agree on the sign. In r²SCAN, PBEsol and RPBE that flux has a lower activation energy along the interface. They span 0.11 eV, or 52% of the largest."}, "log10_rates": {"about": "The common logarithm of (kT/h) exp(−E/kT), per second, with that activation energy as E. The prefactor is assumed, and entropies and correlation are left out, so it may be off by a few powers of ten.", "at_100_C": {"easiest direction": {"r²SCAN": -5.9, "PBEsol": -5.5, "RPBE": -2.8, "spread": 3.1}, "perfect crystal": {"r²SCAN": -2.8, "PBEsol": -3.3, "RPBE": -1.4, "spread": 1.9}}, "at_400_C": {"easiest direction": {"r²SCAN": 2.7, "PBEsol": 3.0, "RPBE": 4.5, "spread": 1.8}, "perfect crystal": {"r²SCAN": 4.5, "PBEsol": 4.2, "RPBE": 5.2, "spread": 1.0}}}}, "structures": {"of": "C as an interstitial, at the interface, relaxed in r²SCAN", "cell_A": [[7.5849, 4.3791, 0.0], [-7.5849, 4.3791, 0.0], [0.0, 0.0, 23.9352]], "interface_at_z_A": 11.97, "symbols": "Cu Cu Cu Cu Ta Ta Ta N N N Cu Cu Cu Cu Ta Ta Ta N N N Cu Cu Cu Cu Ta Ta Ta N N N Cu Cu Cu Cu Cu Cu Cu Cu Cu Cu Cu Cu Cu Cu Cu Cu Cu Cu Cu Cu Cu Cu Cu Cu N N N Ta Ta Ta N N N Ta Ta Ta N N N Cu Cu Cu Cu Cu Cu Cu Cu Cu Cu Cu Cu Cu Cu Cu Cu Cu Cu Cu Cu Cu Cu Cu Cu N N N Ta Ta Ta N N N Ta Ta Ta N N N Cu Cu Cu Cu Cu Cu Cu Cu Cu Cu Cu Cu Cu Cu Cu Cu Cu Cu Cu Cu Cu Cu Cu Cu N N N Ta Ta Ta N N N Ta Ta Ta N N N C", "lowest_form_A": [[1.68, 2.92, 22.86], [2.97, 0.68, 22.65], [0.45, 0.78, 22.65], [-0.9, 2.92, 22.65], [-1.68, 2.92, 19.83], [3.37, 0.01, 19.83], [0.84, 1.46, 19.83], [1.68, 2.92, 20.98], [1.68, 0.0, 21.09], [-0.84, 1.46, 21.1], [-0.84, 7.3, 22.86], [0.45, 5.06, 22.65], [-2.08, 5.16, 22.65], [-3.43, 7.3, 22.65], [-4.21, 7.3, 19.83], [0.84, 4.39, 19.83], [-1.69, 5.84, 19.83], [-0.84, 7.3, 20.98], [-0.84, 4.38, 21.09], [-3.37, 5.84, 21.1], [4.21, 7.3, 22.86], [5.5, 5.06, 22.65], [2.98, 5.16, 22.65], [1.63, 7.3, 22.65], [0.85, 7.3, 19.83], [5.9, 4.39, 19.83], [3.37, 5.84, 19.83], [4.21, 7.3, 20.98], [4.21, 4.38, 21.09], [1.68, 5.84, 21.1], [2.96, 2.17, 0.83], [4.23, 0.02, 0.83], [1.68, 0.0, 0.76], [0.4, 2.19, 0.83], [-0.84, 1.46, 2.89], [-2.1, 3.65, 2.86], [0.42, 3.65, 2.86], [1.68, 1.46, 2.86], [0.42, 0.74, 4.92], [-0.85, 2.93, 4.92], [1.69, 2.92, 4.92], [2.96, 0.74, 4.92], [1.69, 0.0, 6.94], [0.4, 2.2, 6.97], [2.98, 2.21, 6.97], [4.23, 0.02, 6.97], [0.4, 3.66, 9.04], [1.7, 1.53, 8.96], [-0.86, 1.48, 9.11], [-2.08, 3.67, 9.04], [1.7, 2.92, 10.98], [3.04, 0.72, 11.28], [0.39, 0.82, 11.28], [-0.92, 2.94, 11.18], [1.68, 2.92, 12.87], [1.68, 0.0, 12.85], [-0.83, 1.46, 12.75], [-1.68, 2.92, 14.01], [3.37, 0.0, 14.04], [0.84, 1.46, 14.04], [1.69, 2.92, 15.51], [1.68, 0.0, 15.53], [-0.85, 1.46, 15.51], [3.37, 2.92, 16.93], [3.37, 0.0, 16.93], [0.84, 1.46, 16.93], [1.68, 2.92, 18.34], [1.68, 0.0, 18.35], [-0.84, 1.46, 18.35], [0.43, 6.55, 0.83], [1.7, 4.4, 0.83], [-0.84, 4.38, 0.77], [-2.13, 6.58, 0.83], [-3.37, 5.84, 2.89], [-4.63, 8.03, 2.86], [-2.11, 8.04, 2.86], [-0.84, 5.84, 2.86], [-2.1, 5.12, 4.92], [-3.36, 7.3, 4.92], [-0.84, 7.3, 4.92], [0.43, 5.1, 4.92], [-0.84, 4.38, 6.97], [-2.1, 6.57, 7.0], [0.43, 6.55, 6.97], [1.68, 4.38, 7.0], [-2.14, 8.03, 9.04], [-0.83, 5.82, 9.04], [-3.35, 5.85, 9.11], [-4.62, 8.07, 9.04], [-0.84, 7.31, 10.98], [0.45, 5.03, 11.18], [-2.05, 5.17, 11.18], [-3.4, 7.32, 11.18], [-0.84, 7.3, 12.87], [-0.84, 4.38, 12.74], [-3.38, 5.83, 12.75], [-4.21, 7.3, 14.02], [0.84, 4.39, 14.01], [-1.69, 5.84, 14.01], [-0.85, 7.3, 15.51], [-0.84, 4.38, 15.5], [-3.37, 5.84, 15.51], [0.84, 7.3, 16.93], [0.84, 4.38, 16.92], [-1.69, 5.84, 16.92], [-0.84, 7.3, 18.34], [-0.84, 4.38, 18.34], [-3.37, 5.84, 18.35], [5.48, 6.55, 0.83], [6.76, 4.4, 0.83], [4.21, 4.38, 0.77], [2.92, 6.57, 0.83], [1.68, 5.84, 2.89], [0.43, 8.03, 2.86], [2.95, 8.04, 2.86], [4.21, 5.83, 2.86], [2.95, 5.1, 4.92], [1.69, 7.3, 4.92], [4.21, 7.3, 4.92], [5.47, 5.12, 4.92], [4.22, 4.38, 6.96], [2.95, 6.55, 6.97], [5.48, 6.58, 7.0], [6.72, 4.4, 6.97], [3.01, 7.99, 8.96], [4.24, 5.82, 9.04], [1.69, 5.82, 9.11], [0.36, 8.01, 8.96], [4.21, 7.3, 10.98], [5.48, 5.08, 11.18], [2.98, 5.13, 11.18], [1.63, 7.23, 11.28], [4.21, 7.31, 12.87], [4.21, 4.38, 12.75], [1.68, 5.85, 12.75], [0.84, 7.3, 14.04], [5.9, 4.38, 14.02], [3.37, 5.84, 14.02], [4.22, 7.3, 15.51], [4.21, 4.38, 15.5], [1.68, 5.84, 15.51], [5.9, 7.3, 16.92], [5.9, 4.38, 16.93], [3.37, 5.84, 16.93], [4.21, 7.3, 18.34], [4.21, 4.38, 18.34], [1.68, 5.84, 18.35], [1.69, 0.0, 10.1]], "top_of_the_easiest_route_A": [[1.68, 2.92, 22.86], [2.97, 0.68, 22.65], [0.45, 0.78, 22.65], [-0.9, 2.92, 22.65], [-1.68, 2.92, 19.83], [3.37, 0.01, 19.83], [0.84, 1.46, 19.83], [1.68, 2.92, 20.98], [1.68, 0.0, 21.09], [-0.84, 1.46, 21.1], [-0.84, 7.3, 22.86], [0.45, 5.06, 22.65], [-2.08, 5.16, 22.65], [-3.43, 7.3, 22.65], [-4.21, 7.3, 19.83], [0.84, 4.39, 19.83], [-1.69, 5.84, 19.83], [-0.84, 7.3, 20.98], [-0.84, 4.38, 21.09], [-3.37, 5.84, 21.1], [4.21, 7.3, 22.86], [5.5, 5.06, 22.65], [2.98, 5.16, 22.65], [1.63, 7.3, 22.65], [0.85, 7.3, 19.83], [5.9, 4.39, 19.83], [3.37, 5.84, 19.83], [4.21, 7.3, 20.98], [4.21, 4.38, 21.09], [1.68, 5.84, 21.1], [2.95, 2.13, 0.83], [4.24, -0.01, 0.84], [1.69, -0.03, 0.76], [0.4, 2.14, 0.81], [-0.84, 1.38, 2.9], [-2.08, 3.59, 2.87], [0.42, 3.54, 2.8], [1.69, 1.37, 2.87], [0.44, 0.63, 4.95], [-0.83, 2.8, 4.93], [1.7, 2.8, 4.92], [2.96, 0.64, 4.96], [1.66, -0.15, 7.06], [0.44, 2.1, 7.02], [2.98, 2.09, 7.0], [4.22, -0.07, 7.0], [0.42, 3.76, 9.05], [1.78, 1.64, 9.08], [-0.86, 1.63, 9.17], [-2.08, 3.78, 9.06], [1.7, 3.06, 11.0], [2.97, 0.77, 11.19], [0.47, 0.99, 11.36], [-0.9, 3.05, 11.2], [1.68, 2.94, 12.87], [1.68, 0.04, 12.79], [-0.85, 1.5, 12.8], [-1.68, 2.95, 14.03], [3.37, 0.03, 14.02], [0.84, 1.48, 14.05], [1.68, 2.94, 15.52], [1.68, 0.02, 15.52], [-0.85, 1.48, 15.52], [3.37, 2.93, 16.93], [3.37, 0.01, 16.93], [0.84, 1.47, 16.94], [1.68, 2.93, 18.34], [1.68, 0.01, 18.35], [-0.84, 1.47, 18.35], [0.43, 6.51, 0.81], [1.7, 4.36, 0.82], [-0.84, 4.34, 0.75], [-2.14, 6.55, 0.82], [-3.37, 5.78, 2.9], [-4.63, 7.97, 2.87], [-2.12, 7.98, 2.86], [-0.85, 5.77, 2.82], [-2.08, 5.03, 4.92], [-3.37, 7.23, 4.94], [-0.85, 7.22, 4.85], [0.43, 4.91, 4.76], [-0.86, 4.24, 6.96], [-2.12, 6.49, 6.97], [0.45, 6.23, 6.64], [1.73, 4.23, 6.97], [-2.13, 8.13, 9.1], [-0.8, 5.95, 9.01], [-3.34, 5.94, 9.12], [-4.62, 8.18, 9.06], [-0.87, 7.35, 11.03], [0.46, 5.16, 11.18], [-2.09, 5.24, 11.17], [-3.43, 7.38, 11.2], [-0.84, 7.32, 12.89], [-0.85, 4.41, 12.76], [-3.37, 5.87, 12.76], [-4.21, 7.32, 14.02], [0.84, 4.41, 14.02], [-1.69, 5.86, 14.02], [-0.84, 7.32, 15.52], [-0.84, 4.4, 15.51], [-3.37, 5.86, 15.51], [0.84, 7.31, 16.93], [0.84, 4.39, 16.93], [-1.69, 5.85, 16.93], [-0.84, 7.31, 18.34], [-0.84, 4.39, 18.35], [-3.37, 5.85, 18.35], [5.48, 6.51, 0.83], [6.75, 4.36, 0.83], [4.21, 4.35, 0.77], [2.94, 6.55, 0.83], [1.7, 5.78, 2.85], [0.44, 7.97, 2.84], [2.97, 7.98, 2.86], [4.22, 5.78, 2.88], [2.95, 5.03, 4.93], [1.73, 7.23, 4.86], [4.24, 7.22, 4.93], [5.49, 5.02, 4.96], [4.24, 4.31, 7.0], [2.99, 6.48, 6.97], [5.51, 6.48, 7.02], [6.77, 4.26, 7.06], [3.0, 8.13, 9.1], [4.24, 5.92, 9.06], [1.67, 6.02, 9.07], [0.52, 8.45, 9.45], [4.23, 7.37, 11.0], [5.53, 5.15, 11.21], [2.98, 5.24, 11.16], [1.66, 7.36, 11.29], [4.21, 7.32, 12.88], [4.21, 4.41, 12.75], [1.68, 5.87, 12.77], [0.85, 7.32, 14.04], [5.89, 4.41, 14.03], [3.36, 5.86, 14.02], [4.21, 7.32, 15.52], [4.21, 4.4, 15.51], [1.68, 5.86, 15.51], [5.9, 7.31, 16.93], [5.9, 4.39, 16.93], [3.37, 5.85, 16.93], [4.21, 7.31, 18.34], [4.21, 4.39, 18.35], [1.68, 5.85, 18.35], [0.35, -1.45, 8.07]]}, "run_times": ["search for forms and paths on the learned potential PET-MAD, 10 runs (108 to 148 atoms): 2 to 425 s each on 8 vCPUs (AMD EPYC, Intel Xeon).", "search for forms and paths on the learned potential PET-MAD (148 atoms): 1,253 s on 16 vCPUs (AMD EPYC).", "r²SCAN relaxations of forms, paths and saddles in the DFT code, 11 runs (108 to 148 atoms): 224 to 2,213 s each on 8 vCPUs (AMD EPYC, Intel Xeon).", "r²SCAN single point, with a search for lower electronic states, in the DFT code, 5 runs (108 to 147 atoms): 640 to 1,971 s each on 16 vCPUs (AMD EPYC, Intel Xeon, Intel Xeon 6975P-C).", "PBEsol stresses of the perfect crystal, for its lattice, in the DFT code (1 atoms): 4 s on 16 vCPUs (AMD EPYC).", "PBEsol single point, with a search for lower electronic states, in the DFT code, 7 runs (108 to 148 atoms): 385 to 922 s each on 16 vCPUs (AMD EPYC, Intel Xeon, Intel Xeon 6975P-C).", "RPBE stresses of the perfect crystal, for its lattice, in the DFT code (1 atoms): 5 s on 16 vCPUs (AMD EPYC).", "RPBE single point, with a search for lower electronic states, in the DFT code, 7 runs (108 to 148 atoms): 516 to 980 s each on 16 vCPUs (AMD EPYC, AMD EPYC 9755, Intel Xeon).", "r²SCAN relaxations of forms, paths and saddles in the DFT code, in which at least one calculation stopped for want of memory: 2,866 s on 8 vCPUs (Intel Xeon).", "r²SCAN relaxations of forms, paths and saddles in the DFT code (148 atoms): 1,090 s on 16 vCPUs (Intel Xeon).", "r²SCAN single point, with a search for lower electronic states, in the DFT code, 6 runs (108 to 148 atoms): 42 to 60 s each on one H100.", "PBEsol single point, with a search for lower electronic states, in the DFT code (108 atoms): 26 s on one H100.", "RPBE single point, with a search for lower electronic states, in the DFT code (108 atoms): 26 s on one H100."]}